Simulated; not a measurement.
{"material": "Pmmn CuTe(001) on P2₁/c NdCuS₂(011)", "family": "metals on semiconductors and insulators", "design": {"substrate": "NdCuS2", "film": "CuTe", "fit": 1}, "method": "One abrupt interface between two stoichiometric slabs in vacuum, at 0 K, with the film strained to the substrate. Indices are on the axes of each space group's standard setting. Each crystal was relaxed beforehand in r²SCAN+rVV10 in VASP. The learned potential PET-MAD ranked its faces and endings, and with D3 chose the arrangement, and but for magnetic metals and some other magnets set the film's thinning and inner displacements and each slab's far face, which DFT holds as they are. r²SCAN+rVV10 in our DFT code (PAW, 480 eV, dipole correction) relaxed up to 6 Å on each side of the interface, and the same atoms of each slab alone, for up to three pairs of endings. The values are those of the pair with the highest work of separation less the cost of its two cuts, which is the potential's less what the bare slabs gain in DFT. Band edges are those of the unstrained bulk crystals in HSE06, plus any spin–orbit shift from r²SCAN in VASP, lined up by the atoms' potentials in each slab's middle, and followed to the interface along any field there.", "check_against_measurements": {"summary": "The barriers were compared with published measurements on 249 pairs, whatever face was measured and with a pair's two barriers related by its measured gap, and were 0.45 eV off for electrons and 0.53 for holes (root mean square), with the largest misses on wide gaps. Their differences between two substrates under one metal beat predicting none, though for electrons only narrowly without the gaps of over 5 eV, but those between two metals on one substrate didn't: they were 0.44 eV off against 0.38, though 70% of those measured at 0.2 eV or more had the right sign. The works were compared with those of 62 pairs, mostly from liquid drops on ceramics or glass and then raised by 28% (the median by which the solid metals' calculated surface energies exceed their liquids' measured surface tensions), and were 0.76 J/m² too high on average, most of all on nitrides, SiC and diamond, and their differences were worse than predicting none (1.04 against 0.54 J/m²). The dipole is unchecked. Where two metals' barriers were calculated to differ by 0.65 eV or more, the measured difference was typically a third of that, so a ranking of metals is the calculation's, and may not hold in real contacts. The 25 electron barriers that were calculated at 0.6 eV or less, with 1.5 eV or more for holes, were 0.5 eV too low on average. About a fifth of the library was added after this comparison: most of its magnets, ordered alloys and semimetals, every crystal of over 24 atoms, and those with Pr, Nd or a noble gas. Eleven electron barriers with those metals, seven of them Cr's, were then 0.77 eV off, or 0.43 without Cr on BN, which was 2.2 eV too low. Three more were stopped unfinished.", "properties": {"electron barrier": {"bar": "missed, with an error in a change of substrate of 0.63 eV, against a bar of 0.40 and 1.31 for predicting no change", "least_change_taken_as_resolved": "0.65 eV"}, "hole barrier": {"bar": "missed, with an error in a change of substrate of 0.80 eV, against a bar of 0.40 and 1.71 for predicting no change", "least_change_taken_as_resolved": "0.8 eV"}}, "failed": {"a barrier's change between two metals on one substrate": "an error of 0.44 eV, against a bar of 0.40 and 0.38 for predicting no change", "work of separation": "an error in a change of 1.04 J/m², against a bar of 0.45 and 0.54 for predicting no change"}}, "warnings": ["The 4f electrons of Nd are held in the core, as for a trivalent atom, by pslibrary's PAW files with an added f projector that was set by agreement with VASP.", "In real NdCuS₂, 4f levels can lie inside this gap, which may then be narrower, and neither code has them.", "Nothing tests how far the two crystals would react in time, or whether this interface could be grown. Other faces, endings or oxygen contents can give very different values."], "caution": "Some of these results are doubtful; see the notes after them.", "substrate": {"formula": "NdCuS2", "space_group": "P2_1/c", "lattice_lengths_A": [6.496, 7.172, 6.826], "face": "(011)", "cells_in_the_ending": 1, "outer_planes_before_relaxing": "Cu, CuS at 0.4 Å, NdS₂ at 0.7 Å, NdS at 1.4 Å", "on_the_relaxed_bare_face": "each element's outermost atom lies at a depth of 0.0 Å for S, 0.4 Å for Cu and 0.6 Å for Nd", "hse06_gap_eV": 2.07, "r2scan_rvv10_gap_without_spin_orbit_coupling_eV": 1.39, "spin_orbit_coupling_included": true, "bare_ionisation_energy_eV": 5.55, "bare_electron_affinity_eV": 3.48}, "film": {"formula": "CuTe", "space_group": "Pmmn", "lattice_lengths_A": [3.195, 3.984, 7.101], "face": "(001)", "cells_in_the_ending": 1, "outer_planes_before_relaxing": "Te, Cu at 1.7 Å, Cu at 2.2 Å", "on_the_relaxed_bare_face": "each element's outermost atom lies at a depth of 0.0 Å for Te and 1.7 Å for Cu", "note": "The lattice lengths are the unstrained crystal's, and the bare levels the strained film's.", "bare_work_function_eV": 4.74}, "fit": "10 cells of CuTe(001) on 2 of NdCuS₂(011), with [100] along [100], in 128.0 Å² and 240 atoms; the film is strained by +4.0% and −3.3% in the plane and −0.2% along its normal", "values": {"electron_barrier_eV": 1.43, "hole_barrier_eV": 0.64, "work_of_separation_J_per_m2": 0.34, "shortest_distance_across_A": 3.19, "interface_dipole_eV": -0.17}, "standard_errors": {}, "definitions": {"electron_barrier_eV": "The substrate's conduction edge less the Fermi level.", "hole_barrier_eV": "The Fermi level less the substrate's valence edge.", "work_of_separation_J_per_m2": "The energy to part the interface into two relaxed slabs, with the film still strained.", "shortest_distance_across_A": "The shortest distance between an atom of the substrate and one of the film.", "interface_dipole_eV": "How far joining raises the film's levels against the substrate's, from where a common vacuum level puts them."}, "search": ["the learned potential PET-MAD, with D3's dispersion, relaxed 32 placings, and has a work of separation of 0.44 J/m² for this one", "NdCuS₂ ends, before relaxing and in one cell of its face, in Cu, CuS at 0.4 Å, NdS₂ at 0.7 Å, NdS at 1.4 Å", "CuTe ends, before relaxing and in one cell of its face, in Te, Cu at 1.7 Å, Cu at 2.2 Å", "the potential has no spin, and was given La in place of Nd"], "other_endings": [], "bonding": "shortest distance across 3.19 Å (Te–S, the film's atom first); contacts within 1.17 times their covalent radii and 0.7 Å of both atoms' shortest: Te–Nd 2.3 per nm² at 3.55–3.89 Å", "structure": {"cell_A": [[6.496, 0.0, 0.0], [1.88, 19.713, 0.0], [0.0, 0.0, 50.4]], "symbols": "Cu S Cu S S Nd Nd S S Nd Nd S S Cu S Cu Cu S Cu S S Nd Nd S S Nd Nd S S Cu S Cu Cu S Cu S S Nd Nd S S Nd Nd S S Cu S Cu Cu S Cu S S Nd Nd S S Nd Nd S S Cu S Cu Cu S Cu S S Nd Nd S S Nd Nd S S Cu S Cu Cu S Cu S S Nd Nd S S Nd Nd S S Cu S Cu Cu S Cu S S Nd Nd S S Nd Nd S S Cu S Cu Cu S Cu S S Nd Nd S S Nd Nd S S Cu S Cu Cu S Cu S S Nd Nd S S Nd Nd S S Cu S Cu Cu S Cu S S Nd Nd S S Nd Nd S S Cu S Cu Te Cu Cu Te Te Cu Cu Te Te Cu Cu Te Te Cu Cu Te Te Cu Cu Te Te Cu Cu Te Te Cu Cu Te Te Cu Cu Te Te Cu Cu Te Te Cu Cu Te Te Cu Cu Te Te Cu Cu Te Te Cu Cu Te Te Cu Cu Te Te Cu Cu Te Te Cu Cu Te Te Cu Cu Te Te Cu Cu Te Te Cu Cu Te Te Cu Cu Te", "substrate_atoms": 160, "positions_from_the_learned_potential_A": [[5.47, 4.5, 7.17], [6.71, 6.35, 6.78], [0.96, 8.17, 7.89], [3.3, 4.55, 6.82], [2.73, 9.57, 7.01], [3.74, 1.82, 7.37], [4.24, 7.25, 7.72], [6.37, 2.64, 8.0], [5.74, 9.33, 9.09], [1.4, 4.89, 9.11], [0.93, 0.52, 9.76], [2.97, 2.6, 9.84], [2.23, 7.51, 9.84], [5.21, 3.14, 9.95], [5.27, 5.6, 10.22], [6.5, 7.54, 10.53], [5.61, 9.75, 11.51], [5.91, 1.88, 11.83], [6.06, 4.31, 12.09], [2.44, 0.02, 12.14], [1.79, 4.94, 12.15], [3.78, 7.02, 12.27], [3.31, 2.63, 12.78], [6.38, 8.01, 12.96], [4.82, 4.74, 14.03], [0.45, 0.26, 14.21], [0.92, 5.73, 14.72], [2.91, 7.81, 14.84], [1.32, 2.88, 14.85], [5.13, 8.44, 14.9], [4.35, 1.01, 15.16], [5.59, 2.97, 15.47], [4.66, 5.15, 16.44], [5.91, 7.1, 16.75], [6.06, 9.53, 17.01], [2.44, 5.24, 17.06], [0.85, 0.3, 17.07], [2.84, 2.39, 17.19], [3.31, 7.85, 17.7], [5.44, 3.38, 17.88], [3.88, 0.1, 18.95], [6.95, 5.48, 19.13], [6.48, 1.09, 19.64], [1.97, 3.18, 19.76], [1.32, 8.09, 19.77], [4.19, 3.8, 19.82], [4.35, 6.23, 20.08], [5.59, 8.19, 20.39], [3.72, 0.51, 21.36], [4.97, 2.47, 21.67], [5.12, 4.89, 21.93], [1.5, 0.6, 21.98], [0.85, 5.52, 21.99], [2.84, 7.6, 22.11], [2.37, 3.21, 22.62], [5.44, 8.6, 22.8], [3.88, 5.32, 23.87], [6.01, 0.84, 24.05], [6.48, 6.31, 24.56], [1.97, 8.39, 24.68], [0.38, 3.46, 24.69], [4.19, 9.02, 24.74], [3.41, 1.59, 25.0], [4.65, 3.58, 25.34], [3.73, 5.8, 26.29], [4.98, 7.74, 26.6], [4.13, 0.36, 26.89], [1.5, 5.84, 26.97], [6.34, 0.92, 27.02], [1.87, 2.95, 27.06], [2.35, 8.47, 27.69], [4.5, 4.01, 27.72], [2.99, 0.84, 28.83], [5.95, 6.07, 29.12], [5.6, 1.63, 29.65], [1.04, 3.74, 29.71], [6.87, 8.73, 29.83], [2.77, 5.11, 28.92], [3.42, 6.95, 30.01], [4.65, 8.83, 29.96], [6.41, 14.36, 7.17], [7.65, 16.21, 6.78], [1.9, 18.03, 7.89], [4.24, 14.41, 6.82], [3.67, 19.43, 7.01], [4.68, 11.67, 7.37], [5.18, 17.11, 7.72], [7.31, 12.5, 8.0], [6.68, 19.19, 9.09], [2.34, 14.74, 9.11], [1.87, 10.37, 9.76], [3.91, 12.46, 9.84], [3.17, 17.36, 9.84], [6.15, 13.0, 9.95], [6.21, 15.45, 10.22], [7.44, 17.4, 10.53], [6.55, 19.6, 11.51], [6.85, 11.74, 11.83], [7.0, 14.17, 12.09], [3.38, 9.88, 12.14], [2.73, 14.79, 12.15], [4.72, 16.88, 12.27], [4.25, 12.49, 12.78], [7.32, 17.87, 12.96], [5.76, 14.59, 14.03], [1.39, 10.12, 14.21], [1.86, 15.58, 14.72], [3.85, 17.67, 14.84], [2.26, 12.73, 14.85], [6.07, 18.3, 14.9], [5.29, 10.87, 15.16], [6.53, 12.82, 15.47], [5.6, 15.0, 16.44], [6.85, 16.96, 16.75], [7.0, 19.39, 17.01], [3.38, 15.09, 17.06], [1.79, 10.16, 17.07], [3.78, 12.24, 17.19], [4.25, 17.71, 17.7], [6.38, 13.23, 17.88], [4.82, 9.96, 18.95], [7.89, 15.34, 19.13], [7.42, 10.95, 19.64], [2.91, 13.03, 19.76], [2.26, 17.95, 19.77], [5.13, 13.66, 19.82], [5.29, 16.09, 20.08], [6.53, 18.04, 20.39], [4.66, 10.36, 21.36], [5.91, 12.32, 21.67], [6.06, 14.75, 21.93], [2.44, 10.46, 21.98], [1.79, 15.38, 21.99], [3.78, 17.46, 22.11], [3.31, 13.07, 22.62], [6.38, 18.45, 22.8], [4.82, 15.17, 23.87], [6.95, 10.7, 24.05], [7.42, 16.17, 24.56], [2.91, 18.25, 24.68], [1.32, 13.31, 24.69], [5.13, 18.88, 24.74], [4.35, 11.45, 25.0], [5.59, 13.44, 25.35], [4.71, 15.66, 26.28], [5.95, 17.61, 26.57], [5.05, 10.2, 26.9], [2.48, 15.69, 26.97], [7.28, 10.77, 27.03], [2.82, 12.8, 27.09], [3.31, 18.35, 27.63], [5.49, 13.86, 27.74], [3.9, 10.65, 28.86], [7.02, 15.91, 29.17], [6.47, 11.54, 29.62], [2.07, 13.61, 29.78], [7.96, 18.54, 29.9], [3.79, 14.99, 28.91], [4.51, 16.9, 29.86], [5.78, 18.7, 29.62], [6.3, 2.61, 43.62], [6.44, 0.64, 41.94], [1.43, 2.61, 41.47], [1.56, 0.64, 39.8], [6.27, 2.57, 36.64], [6.46, 0.64, 34.92], [1.37, 2.66, 34.46], [1.47, 0.7, 32.72], [1.96, 18.38, 43.62], [2.1, 16.41, 41.94], [3.59, 18.38, 41.47], [3.72, 16.41, 39.8], [1.87, 18.38, 36.6], [2.13, 16.36, 35.01], [3.44, 18.4, 34.39], [3.57, 16.34, 32.83], [2.23, 14.43, 43.62], [2.37, 12.46, 41.94], [3.86, 14.44, 41.47], [3.99, 12.47, 39.8], [2.19, 14.42, 36.69], [2.49, 12.42, 35.09], [3.84, 14.4, 34.52], [4.01, 12.4, 32.87], [2.5, 10.49, 43.62], [2.65, 8.52, 41.94], [4.13, 10.49, 41.47], [4.26, 8.52, 39.8], [2.57, 10.5, 36.81], [2.71, 8.51, 35.17], [4.18, 10.48, 34.65], [4.38, 8.58, 32.97], [3.05, 2.61, 43.62], [3.19, 0.64, 41.94], [4.68, 2.61, 41.47], [4.81, 0.64, 39.8], [3.03, 2.59, 36.63], [3.01, 0.69, 34.9], [4.69, 2.6, 34.48], [4.7, 0.63, 32.8], [5.2, 18.38, 43.62], [5.35, 16.41, 41.94], [6.84, 18.38, 41.47], [6.97, 16.41, 39.8], [5.15, 18.44, 36.54], [5.19, 16.44, 34.95], [6.85, 18.33, 34.43], [6.86, 16.29, 32.83], [5.48, 14.43, 43.62], [5.62, 12.46, 41.94], [7.11, 14.44, 41.47], [7.24, 12.47, 39.8], [5.46, 14.5, 36.67], [5.55, 12.48, 35.08], [7.1, 14.4, 34.55], [7.25, 12.35, 32.96], [5.75, 10.49, 43.62], [5.89, 8.52, 41.94], [7.38, 10.49, 41.47], [1.02, 8.52, 39.8], [5.8, 10.54, 36.79], [5.94, 8.52, 35.16], [7.43, 10.47, 34.71], [1.15, 8.51, 33.05], [6.03, 6.55, 43.62], [6.17, 4.58, 41.94], [1.16, 6.55, 41.47], [1.29, 4.58, 39.8], [6.07, 6.51, 36.77], [6.14, 4.59, 35.02], [1.22, 6.54, 34.7], [1.36, 4.71, 32.91], [2.78, 6.55, 43.62], [2.92, 4.58, 41.94], [4.41, 6.55, 41.47], [4.54, 4.58, 39.8], [2.88, 6.49, 36.77], [2.98, 4.57, 35.01], [4.47, 6.56, 34.58], [4.61, 4.62, 32.82]], "relaxed_positions_A": [[5.47, 4.5, 7.17], [6.71, 6.35, 6.78], [0.96, 8.17, 7.89], [3.3, 4.55, 6.82], [2.73, 9.57, 7.01], [3.74, 1.82, 7.37], [4.24, 7.25, 7.72], [6.37, 2.64, 8.0], [5.74, 9.33, 9.09], [1.4, 4.89, 9.11], [0.93, 0.52, 9.76], [2.97, 2.6, 9.84], [2.23, 7.51, 9.84], [5.21, 3.14, 9.95], [5.27, 5.6, 10.22], [6.5, 7.54, 10.53], [5.61, 9.75, 11.51], [5.91, 1.88, 11.83], [6.06, 4.31, 12.09], [2.44, 0.02, 12.14], [1.79, 4.94, 12.15], [3.78, 7.02, 12.27], [3.31, 2.63, 12.78], [6.38, 8.01, 12.96], [4.82, 4.74, 14.03], [0.45, 0.26, 14.21], [0.92, 5.73, 14.72], [2.91, 7.81, 14.84], [1.32, 2.88, 14.85], [5.13, 8.44, 14.9], [4.35, 1.01, 15.16], [5.59, 2.97, 15.47], [4.66, 5.15, 16.44], [5.91, 7.1, 16.75], [6.06, 9.53, 17.01], [2.44, 5.24, 17.06], [0.85, 0.3, 17.07], [2.84, 2.39, 17.19], [3.31, 7.85, 17.7], [5.44, 3.38, 17.88], [3.88, 0.1, 18.95], [6.95, 5.48, 19.13], [6.48, 1.09, 19.64], [1.97, 3.18, 19.76], [1.32, 8.09, 19.77], [4.19, 3.8, 19.82], [4.35, 6.23, 20.08], [5.59, 8.19, 20.39], [3.72, 0.51, 21.36], [4.97, 2.47, 21.67], [5.12, 4.89, 21.93], [1.5, 0.6, 21.98], [0.85, 5.52, 21.99], [2.84, 7.6, 22.11], [2.37, 3.21, 22.62], [5.44, 8.6, 22.8], [3.88, 5.32, 23.87], [6.01, 0.84, 24.05], [6.48, 6.31, 24.56], [1.97, 8.39, 24.68], [0.38, 3.46, 24.69], [4.19, 9.02, 24.74], [3.41, 1.59, 25.0], [4.65, 3.56, 25.34], [3.76, 5.77, 26.27], [4.99, 7.71, 26.57], [4.13, 0.34, 26.86], [1.51, 5.82, 26.91], [6.39, 0.87, 26.94], [1.87, 2.95, 27.03], [2.38, 8.43, 27.65], [4.45, 3.96, 27.71], [2.98, 0.83, 28.79], [5.93, 6.06, 28.92], [5.6, 1.57, 29.45], [0.96, 3.73, 29.64], [6.94, 8.68, 29.75], [2.77, 5.07, 28.99], [3.49, 6.95, 29.95], [4.73, 8.8, 29.7], [6.41, 14.36, 7.17], [7.65, 16.21, 6.78], [1.9, 18.03, 7.89], [4.24, 14.41, 6.82], [3.67, 19.43, 7.01], [4.68, 11.67, 7.37], [5.18, 17.11, 7.72], [7.31, 12.5, 8.0], [6.68, 19.19, 9.09], [2.34, 14.74, 9.11], [1.87, 10.37, 9.76], [3.91, 12.46, 9.84], [3.17, 17.36, 9.84], [6.15, 13.0, 9.95], [6.21, 15.45, 10.22], [7.44, 17.4, 10.53], [6.55, 19.6, 11.51], [6.85, 11.74, 11.83], [7.0, 14.17, 12.09], [3.38, 9.88, 12.14], [2.73, 14.79, 12.15], [4.72, 16.88, 12.27], [4.25, 12.49, 12.78], [7.32, 17.87, 12.96], [5.76, 14.59, 14.03], [1.39, 10.12, 14.21], [1.86, 15.58, 14.72], [3.85, 17.67, 14.84], [2.26, 12.73, 14.85], [6.07, 18.3, 14.9], [5.29, 10.87, 15.16], [6.53, 12.82, 15.47], [5.6, 15.0, 16.44], [6.85, 16.96, 16.75], [7.0, 19.39, 17.01], [3.38, 15.09, 17.06], [1.79, 10.16, 17.07], [3.78, 12.24, 17.19], [4.25, 17.71, 17.7], [6.38, 13.23, 17.88], [4.82, 9.96, 18.95], [7.89, 15.34, 19.13], [7.42, 10.95, 19.64], [2.91, 13.03, 19.76], [2.26, 17.95, 19.77], [5.13, 13.66, 19.82], [5.29, 16.09, 20.08], [6.53, 18.04, 20.39], [4.66, 10.36, 21.36], [5.91, 12.32, 21.67], [6.06, 14.75, 21.93], [2.44, 10.46, 21.98], [1.79, 15.38, 21.99], [3.78, 17.46, 22.11], [3.31, 13.07, 22.62], [6.38, 18.45, 22.8], [4.82, 15.17, 23.87], [6.95, 10.7, 24.05], [7.42, 16.17, 24.56], [2.91, 18.25, 24.68], [1.32, 13.31, 24.69], [5.13, 18.88, 24.74], [4.35, 11.45, 25.0], [5.59, 13.42, 25.34], [4.73, 15.62, 26.28], [5.96, 17.57, 26.56], [5.07, 10.19, 26.86], [2.49, 15.68, 26.91], [7.33, 10.73, 26.95], [2.83, 12.81, 27.05], [3.34, 18.31, 27.61], [5.45, 13.81, 27.72], [3.91, 10.68, 28.79], [7.0, 15.9, 28.96], [6.51, 11.47, 29.43], [1.99, 13.61, 29.69], [8.0, 18.51, 29.8], [3.79, 14.91, 29.01], [4.55, 16.86, 29.82], [5.81, 18.67, 29.53], [6.31, 2.59, 43.76], [6.45, 0.62, 42.08], [1.44, 2.6, 41.61], [1.57, 0.62, 39.94], [6.29, 2.54, 36.61], [6.48, 0.63, 34.87], [1.41, 2.64, 34.44], [1.52, 0.7, 32.71], [1.97, 18.36, 43.76], [2.11, 16.39, 42.08], [3.6, 18.37, 41.61], [3.73, 16.4, 39.94], [1.87, 18.4, 36.55], [2.11, 16.39, 34.98], [3.51, 18.38, 34.34], [3.58, 16.3, 32.8], [2.24, 14.42, 43.76], [2.38, 12.45, 42.08], [3.87, 14.42, 41.61], [4.0, 12.45, 39.94], [2.18, 14.45, 36.68], [2.45, 12.42, 35.13], [3.82, 14.39, 34.52], [3.98, 12.37, 32.89], [2.51, 10.48, 43.76], [2.66, 8.51, 42.08], [4.14, 10.48, 41.61], [4.27, 8.51, 39.94], [2.54, 10.5, 36.83], [2.71, 8.5, 35.21], [4.13, 10.48, 34.67], [4.35, 8.55, 33.02], [3.06, 2.59, 43.76], [3.2, 0.62, 42.08], [4.69, 2.6, 41.61], [4.82, 0.62, 39.94], [3.05, 2.56, 36.63], [3.05, 0.66, 34.9], [4.65, 2.62, 34.49], [4.75, 0.7, 32.79], [5.21, 18.36, 43.76], [5.36, 16.39, 42.08], [6.84, 18.37, 41.61], [6.98, 16.4, 39.94], [5.16, 18.41, 36.53], [5.19, 16.43, 34.91], [6.78, 18.36, 34.38], [6.91, 16.3, 32.83], [5.49, 14.42, 43.76], [5.63, 12.45, 42.08], [7.12, 14.42, 41.61], [7.25, 12.45, 39.94], [5.46, 14.49, 36.64], [5.55, 12.46, 35.07], [7.11, 14.38, 34.52], [7.24, 12.31, 32.96], [5.76, 10.48, 43.76], [5.9, 8.51, 42.08], [7.39, 10.48, 41.61], [1.03, 8.51, 39.94], [5.79, 10.53, 36.79], [5.93, 8.51, 35.2], [7.44, 10.45, 34.72], [1.11, 8.49, 33.08], [6.04, 6.54, 43.76], [6.18, 4.56, 42.08], [1.17, 6.54, 41.61], [1.3, 4.57, 39.94], [6.06, 6.48, 36.79], [6.19, 4.57, 35.04], [1.2, 6.55, 34.73], [1.34, 4.73, 32.92], [2.79, 6.54, 43.76], [2.93, 4.56, 42.08], [4.42, 6.54, 41.61], [4.55, 4.57, 39.94], [2.86, 6.48, 36.8], [2.93, 4.57, 35.06], [4.45, 6.55, 34.63], [4.58, 4.65, 32.89]], "largest_force_eV_per_A": 0.023}, "notes_on_the_results": {"known_limit": "Against measurements of liquid metals on crystals with a gap, this method's works of separation did worse than predicting no change. They are those of ideal, clean faces, and can be many times the measured ones, above all on diamond, SiC and nitrides. "}, "run_times": ["structure search with the learned potential PET-MAD and D3 (240 atoms): 443 s on 16 vCPUs (AMD EPYC).", "r²SCAN+rVV10 potentials and edges of a bulk crystal in our DFT code (16 atoms): 11 s on 16 vCPUs (Intel Xeon).", "HSE06 band edges of a bulk crystal in our DFT code (16 atoms): 49 s on 16 vCPUs (Intel Xeon).", "r²SCAN+rVV10 relaxation of a slab in our DFT code (240 atoms): 1,529 s on 60 vCPUs (Intel Xeon).", "r²SCAN+rVV10 single point of a slab in our DFT code (240 atoms): 710 s on 60 vCPUs (Intel Xeon).", "r²SCAN+rVV10 relaxation of a slab in our DFT code, 2 runs (80 to 160 atoms): 143 to 811 s each on 16 vCPUs (Intel Xeon).", "r²SCAN+rVV10 single point of a slab in our DFT code, 2 runs (80 to 160 atoms): 133 to 296 s each on 16 vCPUs (AMD EPYC, Intel Xeon)."]}